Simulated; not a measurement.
{"material": "Immm RbO(001) on P-4m2 AlGaAs₂(100) [zincblende (110)]", "family": "junctions of semiconductors and insulators", "design": {"substrate": "AlGaAs2", "film": "RbO", "fit": 1}, "method": "One abrupt interface between two stoichiometric slabs in vacuum, at 0 K, with the film strained to the substrate. Indices are on the axes of each space group's standard setting. Each crystal was relaxed beforehand in r²SCAN+rVV10 in VASP. The learned potential PET-MAD ranked its faces and endings, and with D3 chose the arrangement, and but for magnetic metals and some other magnets set the film's thinning and inner displacements and each slab's far face, which DFT holds as they are. r²SCAN+rVV10 in our DFT code (PAW, 480 eV, dipole correction) relaxed up to 6 Å on each side of the interface, and the same atoms of each slab alone, for up to three pairs of endings. The values are those of the pair with the highest work of separation less the cost of its two cuts, which is the potential's less what the bare slabs gain in DFT. Band edges are those of the unstrained bulk crystals in HSE06, plus any spin–orbit shift from r²SCAN in VASP, lined up by the atoms' potentials in each slab's middle, and followed to the interface along any field there.", "check_against_measurements": {"summary": "The valence offsets were compared with published measurements on 103 pairs, whatever face was measured, and the conduction offsets on 40, many of them derived from measured gaps. They were 0.91 and 0.93 eV off (root mean square). Half of the valence offsets were within 0.38 eV, but 19 missed by over 1 eV, and the worst by 3.9 eV. Sorted afterwards, those with a face that is said to be made neutral by a partly filled plane, or with a warning of a field, did no better than predicting no change, and those with a gap of over 6 eV were about 1.2 eV off. The work and the dipole are unchecked. About a fifth of the library was added after this comparison: most of its magnets, ordered alloys and semimetals, every crystal of over 24 atoms, and those with Pr, Nd or a noble gas.", "properties": {"valence offset": {"bar": "missed, with a mean error in a change of 0.92 eV, against a bar of 0.35 and 1.76 for predicting no change", "least_change_taken_as_resolved": "0.95 eV"}, "conduction offset": {"bar": "missed, with a mean error in a change of 0.70 eV, against a bar of 0.35 and 1.42 for predicting no change", "least_change_taken_as_resolved": "0.95 eV"}}}, "known_limit": "Our DFT code often warns that a k-mesh, which is shifted off Γ, lacks the crystal's symmetry. For 107 bulk crystals with that warning, the HSE06 gaps were within 0.1 eV of VASP's. Its effect on the slabs is untested.", "warnings": ["Under this face, AlGaAs₂'s ordered cell has planes with unlike shares of Ga and Al, where a random alloy's are alike. So its bare levels and the values belong to this ordering and ending, and needn't be the alloy's.", "AlGaAs₂ is a small ordered cell, which stands for a crystal whose mixed atoms are usually disordered. Its gap and band edges may differ from a random one's by a few tenths of an eV.", "Nothing tests how far the two crystals would react in time, or whether this interface could be grown. Other faces, endings or oxygen contents can give very different values."], "caution": "Some of these results are doubtful; see the notes after them.", "substrate": {"formula": "AlGaAs2", "space_group": "P-4m2", "lattice_lengths_A": [3.996, 3.996, 5.672], "face": "(100)", "cells_in_the_ending": 1, "outer_planes_before_relaxing": "GaAs, AlAs at 2.0 Å", "on_the_relaxed_bare_face": "each element's outermost atom lies at a depth of 0.0 Å for As, 0.7 Å for Ga and 2.1 Å for Al", "hse06_gap_eV": 1.75, "r2scan_rvv10_gap_without_spin_orbit_coupling_eV": 1.46, "spin_orbit_coupling_included": true, "bare_ionisation_energy_eV": 5.51, "bare_electron_affinity_eV": 3.76}, "film": {"formula": "RbO", "space_group": "Immm", "lattice_lengths_A": [4.14, 5.951, 7.025], "face": "(001)", "cells_in_the_ending": 1, "outer_planes_before_relaxing": "Rb, O₂ at 1.7 Å (the cut goes through a plane of Rb₂, and leaves it partly filled, with Rb)", "on_the_relaxed_bare_face": "each element's outermost atom lies at a depth of 0.0 Å for Rb and 1.6 Å for O", "note": "The lattice lengths are the unstrained crystal's, and the bare levels the strained film's.", "hse06_gap_eV": 3.5, "r2scan_rvv10_gap_without_spin_orbit_coupling_eV": 2.21, "spin_orbit_coupling_included": true, "bare_ionisation_energy_eV": 2.19, "bare_electron_affinity_eV": -1.31}, "fit": "1 cell of RbO(001) on 1 of AlGaAs₂(100), with [100] along [010], in 22.7 Å² and 48 atoms; the film is strained by −3.5% and −4.7% in the plane and +3.3% along its normal", "values": {"valence_offset_eV": 0.26, "conduction_offset_eV": 2.01, "work_of_separation_J_per_m2": 0.43, "shortest_distance_across_A": 3.78, "interface_dipole_eV": -3.06, "alignment": "staggered (type II), with the lower conduction edge in AlGaAs₂ and the higher valence edge in RbO"}, "standard_errors": {"work_of_separation_J_per_m2": 0.01, "valence_offset_eV": 0.05, "conduction_offset_eV": 0.05, "interface_dipole_eV": 0.09, "shortest_distance_across_A": 0.03}, "definitions": {"valence_offset_eV": "The film's valence edge less the substrate's.", "conduction_offset_eV": "The film's conduction edge less the substrate's.", "work_of_separation_J_per_m2": "The energy to part the interface into two relaxed slabs, with the film still strained.", "shortest_distance_across_A": "The shortest distance between an atom of the substrate and one of the film.", "interface_dipole_eV": "How far joining raises the film's levels against the substrate's, from where a common vacuum level puts them.", "standard_errors": "Rough allowances for tied endings, a field in a slab, charge in r²SCAN's bands or a semimetal's gap on the k-mesh. They aren't statistical, and leave out the method's own error."}, "search": ["the learned potential PET-MAD, with D3's dispersion, relaxed 32 placings of 2 pairs of endings, and has a work of separation of 0.59 J/m² for this one", "AlGaAs₂ ends, before relaxing and in one cell of its face, in GaAs, AlAs at 2.0 Å", "RbO ends, before relaxing and in one cell of its face, in Rb, O₂ at 1.7 Å (the cut goes through a plane of Rb₂, and leaves it partly filled, with Rb)", "AlGaAs₂'s indices are on its ordered cell's axes, and its (100) is the (110) face of its parent zincblende"], "other_endings": ["in the same DFT with AlGaAs₂ ending in AlAs, GaAs at 2.0 Å, which ranks 0.02 J/m² behind: valence offset +0.35 eV, conduction offset +2.10 eV, dipole −2.87 eV and work of separation 0.41 J/m², with a bare ionisation energy of 5.42 eV for AlGaAs₂ and Rb–As nearest across (its joined cell's furthest atom, of Al, moved 0.75 Å; less sure, for next to no gap in the joined cell and states deep in a bare slab's gap)", "another pair of endings ties with the first, in this ranking or in the potential's alone, so its values could have come first"], "bonding": "shortest distance across 3.78 Å (Rb–As, the film's atom first); contacts within 1.17 times their covalent radii and 0.7 Å of both atoms' shortest: Rb–As 8.8 per nm² at 3.78–3.81 Å, Rb–Ga 4.4 per nm² at 3.82 Å", "structure": {"cell_A": [[3.996, 0.0, 0.0], [0.0, 5.672, 0.0], [0.0, 0.0, 60.48]], "symbols": "Al As Ga As Al As Ga As Al As Ga As Al As Ga As Al As Ga As Al As Ga As Rb O O Rb Rb O O Rb Rb O O Rb Rb O O Rb Rb O O Rb Rb O O Rb", "substrate_atoms": 24, "positions_from_the_learned_potential_A": [[1.99, 2.43, 7.89], [3.99, 1.24, 7.23], [4.0, 0.02, 9.38], [2.0, 4.26, 9.47], [2.0, 2.83, 11.47], [3.99, 1.4, 11.45], [0.0, 0.0, 13.46], [2.0, 4.25, 13.46], [2.0, 2.84, 15.46], [0.0, 1.42, 15.46], [0.0, 0.0, 17.45], [2.0, 4.25, 17.45], [2.0, 2.84, 19.45], [0.0, 1.42, 19.45], [0.0, 0.0, 21.45], [2.0, 4.25, 21.45], [2.0, 2.84, 23.45], [0.0, 1.42, 23.45], [0.01, 5.65, 25.4], [2.0, 4.23, 25.48], [1.99, 2.85, 27.53], [3.99, 1.43, 27.43], [3.99, 5.23, 28.91], [2.0, 4.11, 29.68], [1.98, 4.57, 53.25], [3.98, 5.32, 51.63], [3.98, 3.81, 51.63], [1.98, 4.57, 49.87], [3.98, 1.73, 49.89], [1.98, 2.48, 48.06], [1.98, 0.98, 48.06], [3.98, 1.73, 46.31], [1.98, 4.57, 46.22], [3.98, 5.31, 44.45], [3.98, 3.82, 44.45], [1.98, 4.57, 42.69], [3.98, 1.73, 42.59], [1.98, 2.48, 40.82], [1.98, 0.98, 40.82], [3.98, 1.73, 39.06], [1.98, 4.57, 38.96], [3.98, 5.3, 37.24], [3.98, 3.82, 37.25], [1.98, 4.56, 35.34], [3.96, 1.73, 35.43], [1.96, 2.46, 33.7], [1.96, 0.98, 33.7], [3.96, 1.74, 31.95]], "relaxed_positions_A": [[1.99, 2.43, 7.89], [3.99, 1.24, 7.23], [4.0, 0.02, 9.38], [2.0, 4.26, 9.47], [2.0, 2.83, 11.47], [3.99, 1.4, 11.45], [0.0, 0.0, 13.46], [2.0, 4.25, 13.46], [2.0, 2.84, 15.46], [0.0, 1.42, 15.46], [0.0, 0.0, 17.45], [2.0, 4.25, 17.45], [2.0, 2.84, 19.45], [0.0, 1.42, 19.45], [0.0, 0.0, 21.45], [2.0, 4.25, 21.45], [2.0, 2.84, 23.45], [0.0, 1.42, 23.45], [-0.0, 5.65, 25.42], [2.0, 4.22, 25.49], [2.0, 2.85, 27.55], [3.99, 1.41, 27.43], [3.99, 5.16, 28.87], [1.99, 4.09, 29.71], [1.97, 4.56, 53.23], [3.97, 5.31, 51.61], [3.97, 3.8, 51.62], [1.98, 4.56, 49.85], [3.98, 1.72, 49.87], [1.98, 2.47, 48.05], [1.98, 0.97, 48.04], [3.98, 1.72, 46.3], [1.98, 4.56, 46.2], [3.98, 5.31, 44.44], [3.98, 3.81, 44.44], [1.98, 4.56, 42.67], [3.98, 1.72, 42.57], [1.98, 2.47, 40.81], [1.98, 0.97, 40.81], [3.98, 1.72, 39.04], [1.98, 4.56, 38.95], [3.98, 5.3, 37.2], [3.98, 3.81, 37.2], [1.98, 4.56, 35.32], [3.96, 1.72, 35.42], [1.97, 2.45, 33.69], [1.97, 0.99, 33.67], [3.96, 1.76, 31.94]], "largest_force_eV_per_A": 0.026}, "notes_on_the_results": {"warnings": ["Alone, the slab of RbO has states deep in its gap, as a face that isn't fully reconstructed does. Its bare levels, the dipole and the work may therefore be far from a real surface's, and so may the line-up where the crystals hardly bond.", "The joined cell has next to no gap in r²SCAN, so the offsets depend on how the states there are filled."]}, "run_times": ["structure search with the learned potential PET-MAD and D3 (48 atoms): 135 s on 16 vCPUs (AMD EPYC).", "r²SCAN+rVV10 potentials and edges of a bulk crystal in our DFT code, 2 runs (4 atoms): 5 to 7 s each on 16 vCPUs (AMD EPYC, Intel Xeon).", "HSE06 band edges of a bulk crystal in our DFT code, 2 runs (4 atoms): 6 to 9 s each on 16 vCPUs (AMD EPYC).", "r²SCAN+rVV10 relaxation of a slab in our DFT code, 3 runs (24 to 48 atoms): 153 to 1,413 s each on 16 vCPUs (Intel Xeon).", "r²SCAN+rVV10 single point of a slab in our DFT code, 3 runs (24 to 48 atoms): 55 to 452 s each on 16 vCPUs (Intel Xeon).", "r²SCAN+rVV10 relaxation of a slab in our DFT code, 2 runs (24 atoms): 15 to 45 s each on 16 vCPUs (AMD EPYC).", "r²SCAN+rVV10 single point of a slab in our DFT code, 2 runs (24 atoms): 14 to 22 s each on 16 vCPUs (AMD EPYC, Intel Xeon)."]}